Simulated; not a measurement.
{"formula": "Ta2Co12P7", "space_group": "P-6", "property": "magnetic ground state among collinear orders", "method": {"name": "r²SCAN", "program": "dft", "known_error": "On metals of V to Ni other than oxides and halides in our tests, it told rightly whether a magnet has a net moment or is an antiferromagnet in 82 of 96, made strong magnets' net moments 14% too large on average, and gave moments to 13 of 22 that have no magnetic order. Its competing phases and elements may have used any of our builds. Put on one zero, their energies agreed within 0.13 meV per atom in nine of ten, but about one magnetic run in fifty ended in another state."}, "notes": ["The moments are spins alone, and a site's is that within a sphere whose radius is about 0.4 of its atom's shortest bond.", "A label such as Ta1 counts that element's sites, in the structure's order.", "The values with spin–orbit coupling rest on a further run, with no atom moved and the spins started along c. All the others leave it out.", "The polarisation is averaged over about 0.1 eV.", "Moments that are too large can reverse the polarisation's sign, as they do in iron.", "In our tests r²SCAN made most magnetic metals' net moments too large, a few by over half. A weak moment can be several times too large, and even a large one may not be real."], "caution": "Some of these results are doubtful; see the notes after them.", "structure": {"cell": {"a": 8.802, "c": 3.486}, "sites": [["Ta", "1a", 0, 0, 0], ["Ta", "1d", "1/3", "2/3", 0.5], ["Co", "3j", 0.1041, 0.4, 0], ["Co", "3j", 0.3892, 0.2125, 0], ["Co", "3k", 0.0535, 0.7739, 0.5], ["Co", "3k", 0.5347, 0.1005, 0.5], ["P", "1e", "2/3", "1/3", 0], ["P", "3j", 0.0804, 0.6287, 0], ["P", "3k", 0.2556, 0.0434, 0.5]], "relaxed_in": "r²SCAN", "starting_structure": "a guess, made by putting other elements into another crystal's structure, and relaxing or resizing it with learned potentials"}, "values": {"magnetic_order": "ferromagnetic", "kind_of_order_is_decided_in_this_method": true, "net_moment_μB_per_formula_unit": 9.2, "magnetisation_T": 0.46, "site_moments_μB": {"Ta1": 0.25, "Ta2": 0.19, "Co1": 0.71, "Co2": 0.53, "Co3": 0.7, "Co4": 1.24}, "spin_polarisation_at_fermi_level_percent": 49, "with_spin_orbit": {"sizes_of_spin_moments_μB": {"Ta": 0.22, "Co": {"from": 0.53, "to": 1.24}}, "net_spin_moment_μB_per_formula_unit": 9.18}, "without_it_on_the_same_k_points": {"sizes_of_spin_moments_μB": {"Ta": 0.22, "Co": {"from": 0.53, "to": 1.24}}, "net_spin_moment_μB_per_formula_unit": 9.21}, "list_of_orders": [{"order": "parallel spins", "energy_meV_per_magnetic_atom": 0}, {"order": "spins opposed in 1/3 of the Co1–Co2 pairs at 2.48 Å, 1/3 of the Co1–Co3 pairs at 2.54 Å and 1/3 of the Co3–Co4 pairs at 2.59 Å", "energy_meV_per_magnetic_atom": 26}, {"order": "spins opposed in none of the Co1–Co2 pairs at 2.48 Å, half of the Co1–Co3 pairs at 2.54 Å and none of the Co3–Co4 pairs at 2.59 Å (0.3 to 1.3 μB on only 11/12 of the Co)", "energy_meV_per_magnetic_atom": 31}]}, "ground_state": {"method": "r²SCAN", "program": "dft", "energy_above_hull_meV_per_atom": 0}, "notes_on_the_results": {"notes": ["By their coarse meshes of k-points, the list's energies can be several meV off.", "This is the lowest state found from 18 collinear starts. The list's distances and energies, per Co, are from rougher runs with fewer k-points, on the structure relaxed from parallel spins. With the two compared states relaxed and with the full k-points, the best other state (spins opposed in half of the Co1–Co2 pairs at 2.48 Å, half of Co1–Co3 at 2.54 Å and none of Co3–Co4 at 2.59 Å) lies 21 meV per Co higher. The list leaves out further states, from +31 up.", "The minority spin has a gap of 0.15 eV, with the Fermi level within 0.05 eV of its lower edge."]}}